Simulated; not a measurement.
{"formula": "AcB2O4I", "space_group": "P-1", "property": "orbital make-up of the electronic states", "method": {"name": "r²SCAN, with Löwdin's projections of the states", "program": "our DFT code", "known_error": "In our tests on 61 crystals, our DFT code and VASP agreed within 0.05 eV on a centre and 1 point on a share nine times in ten, but another choice of orbitals often changes a share by 10 to 60% of itself, and typically moves a centre by 0.1 eV, or by 0.3 for an early metal's d and 0.7 for a metal's p."}, "notes": ["Our DFT code projects the states on free atoms' orbitals, made orthogonal by Löwdin's method, and our own script averages over energy, so counts and shares are approximate.", "A shell's centre is the mean energy of the middle 80% of its filled states, over all its element's atoms, and its marks are the means around their 10% and 90% points. Its count includes its share of the bonds, so a formally empty shell has one too.", "Energies are from the valence-band top, and states are counted down to −12 eV. A shell may have gaps between its marks, so its centre is a mean and needn't be a level. Weight in a distant band can pull a mark far out, and the centre too.", "The shares of the highest filled and the lowest empty state are means over any states that are degenerate with them. Those within 0.3 eV can differ, since a flatter band nearby can outweigh that state.", "The rest of the states lies in shells that aren't named, such as most elements' outer s, or in no orbital, as between the atoms. Most metals' empty p shells aren't projected on, so their neighbours' counts and shares take in part of that weight.", "The d shell of Ac is wide enough to take in part of the neighbours' states, so its weight in the filled states can be too high.", "The f shell of Ac is empty in the free atom, so its count is mixed in from other states, and its weight in the filled states depends much on the projection.", "r²SCAN puts the empty f levels of Ac too low, so their share of the lowest empty states can be too high.", "These states are calculated without spin–orbit coupling, which would split I 5p.", "The remaining notes are on the crystal's structure and ground state.", "The gap in r²SCAN is typically 20 to 30% too narrow, by our tests."], "caution": "Some of these results are doubtful; see the notes after them.", "structure": {"cell": {"a": 4.321, "b": 6.853, "c": 9.255, "alpha": 82.8, "beta": 89.66, "gamma": 72.19}, "sites": [["Ac", "2i", 0.216, 0.0395, 0.2017], ["B", "2i", 0.1619, 0.3485, 0.8689], ["B", "2i", 0.4389, 0.4464, 0.1691], ["O", "2i", 0.1041, 0.4749, 0.157], ["O", "2i", 0.1607, 0.1566, 0.9218], ["O", "2i", 0.3702, 0.7484, 0.8127], ["O", "2i", 0.4687, 0.3752, 0.847], ["I", "2i", 0.144, 0.222, 0.5495]], "relaxed_in": "r²SCAN", "starting_structure": "a guess, made by putting other elements into a known structure and scaling its cell"}, "values": {"filled_shells": {"Ac 6d": {"electrons_per_atom": 1.2, "centre_eV": -4.33, "lower_mark_eV": -8.4, "upper_mark_eV": -1.6}, "Ac 5f": {"electrons_per_atom": 0.4, "centre_eV": -3.99, "lower_mark_eV": -8.3, "upper_mark_eV": -1.4}, "B 2p": {"electrons_per_atom": 1.1, "centre_eV": -7.35, "lower_mark_eV": -10.3, "upper_mark_eV": -4.7}, "O 2p": {"electrons_per_atom": 4.8, "centre_eV": -5.36, "lower_mark_eV": -9.6, "upper_mark_eV": -3.2}, "I 5p": {"electrons_per_atom": 5.2, "centre_eV": -1.84, "lower_mark_eV": -2.9, "upper_mark_eV": -0.5}}, "shares_within_0.3_eV_of_the_valence_band_top_percent": {"I 5p": 90, "Ac 6d": 3, "O 2p": 2, "Ac 5f": 2, "B 2p": 1, "the rest": 2}, "shares_within_0.3_eV_of_the_conduction_band_bottom_percent": {"B 2p": 52, "Ac 6d": 24, "O 2p": 8, "Ac 5f": 5, "I 5p": 1, "the rest": 10}, "shares_of_the_highest_filled_state_percent": {"I 5p": 91, "Ac 6d": 2, "O 2p": 2, "Ac 5f": 2, "B 2p": 1, "the rest": 2}, "shares_of_the_lowest_empty_state_percent": {"B 2p": 52, "Ac 6d": 23, "O 2p": 7, "Ac 5f": 6, "the rest": 12}}, "ground_state": {"method": "r²SCAN", "program": "our DFT code", "energy_above_hull_meV_per_atom": 0, "magnetic_order": "none"}, "notes_on_the_results": {"notes": ["What a shell has below the lowest energy that is counted, as in the 2s bands of N, O and F, is left out, so its count can be short. That limit may run through a band here, so the marks and centres of B 2p may depend on it."]}, "run_times": {"this_property": ["Our DFT code, r²SCAN single point with density of states (16 atoms, 72 k-points, 756-point k-mesh for the density of states): 1.8 min on 16 vCPUs (Intel Xeon)."]}}